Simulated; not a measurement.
{"property": "how strain changes a point defect's energies", "host": "SiGe ordered as zinc blende", "formula": "SiGe", "defect": "Au on a site of Si", "symbol": "Au_Si", "method": "Plane-wave PAW DFT, in a supercell of 256 sites with one k-point away from Γ, Gaussian smearing of 0.01 eV and no symmetry, at 0 K and without vibrations, dispersion or spin–orbit coupling. Each charge starts from its own lowest site, structure and spin, which a search of many sites, rebonded shapes and random moves had found in r²SCAN and HSE06, without strain. Other low shapes or spins were tried again here, and any that came lower was taken. HSE06 relaxed the atoms to 0.005 eV/Å without strain, and to 0.01 at each strain of the series. DD-r²SCAN and r²SCAN each moved the atoms again, without strain. Each method has its own lattice and elastic constants, and its cutoff's middle is 390 eV in HSE06, 450 eV in DD-r²SCAN and 450 eV in r²SCAN. DD-r²SCAN is a dielectric-dependent global hybrid on r²SCAN, whose 7.7% of exact exchange is the inverse of r²SCAN's optical permittivity. G₀W₀ gives only the slope of the host's gap, on r²SCAN's orbitals and lattice and among 6×6×6 k-points. Each relaxed cell was searched for lower electronic states, with an open shell's net spin held. A strained one starts from the unstrained structure and magnetic order, so another form may come lower under strain. Dipoles come from the stress less the perfect supercell's, averaged over the defect's own symmetry. Charged formation energies have Kumagai and Oba's correction, with r²SCAN's static permittivity and its slope in the strain. Their dipoles take the band edge's own slope, in place of the program's estimated offset.", "known_error": "Against measurements, and as a share of their mean size, HSE06 missed the volumes of 12 dopants in Si, Ge, GaAs and diamond by 20% on average, the pressure shifts of 16 levels in Si, Ge, GaAs and InP by 19%, and the traceless dipoles of 6 defects in Si and diamond by 26%, with every clear sign right. Most of those levels' shifts are largely the band's own. No other host was checked, and so no oxide or nitride.", "definitions": "Strain and stress are positive in tension. The conventional cell's a lies along x and its b in the plane of x and y, and tensors are listed as xx, yy, zz, yz, xz and xy. The elastic dipole is minus the formation energy's slope in the strain, with the atoms' chemical potentials fixed. The relaxation volume is that energy's slope in the pressure, where 1 Å³ is 6.24 meV/GPa. It's the crystal's change of volume at a fixed number of sites. An atom's listed neighbours are only its nearest, and may leave out bonds that are over about a tenth longer. A charged defect's values depend on where its electrons go, and have the Fermi level tied to the valence band's top unless they name the conduction band. Where a strain splits either edge, dipoles and slopes take its mean, while the series takes the highest valence state and the lowest conduction one. Under biaxial strain the crystal is a film on the named plane with a free face, and under uniaxial stress a bar along the named direction with free sides, both by linear elasticity. Slopes are for the printed orientation under each equivalent plane or direction. The series takes at each sign the one that lowers the energy most, as if the defect could turn. Each charge is oriented and turned by itself, so the difference of two charges' printed slopes needn't be a level's.", "notes": ["At the charge +1: Another spin lay close in the search, so the spin is uncertain.", "At the charge 0: The search's lowest state in HSE06 had three unpaired electrons. A distorted one with a single unpaired electron was chosen by hand instead, as the likelier real state, so it needn't be HSE06's lowest.", "At the charge -1: Another spin lay close in the search, so the spin is uncertain.", "By the search it can also take the charge -2, at which it wasn't strained.", "At a biaxial strain of -1% in HSE06, the charge 0 may have changed its form, as its energy is 24 meV lower than the stresses account for.", "At a uniaxial strain of -1% in HSE06, the charge 0 may have changed its form, as an atom moved 0.19 Å and its energy is 27 meV lower than the stresses account for."], "host_crystal": {"space_group": "F-43m", "a_b_c_Å": {"HSE06": [5.551, 5.551, 5.551], "DD-r²SCAN": [5.539, 5.539, 5.539], "r²SCAN": [5.547, 5.547, 5.547]}, "volume_per_atom_Å3": {"HSE06": 21.38, "DD-r²SCAN": 21.24, "r²SCAN": 21.33}, "bulk_modulus_GPa": {"HSE06": 85, "DD-r²SCAN": 87, "r²SCAN": 84}, "elastic_constants_in_HSE06_GPa": {"C11": 150, "C12": 53, "C44": 76}, "band_gap_eV": {"HSE06": 1.1, "DD-r²SCAN": 1.08, "r²SCAN": 0.77}, "gap_under_pressure_meV_per_GPa": {"HSE06": -17.6, "DD-r²SCAN": -16.5, "r²SCAN": -17.5, "G₀W₀": -11.4}, "dipole_to_add_per_unit_charge_for_the_conduction_band_in_HSE06_eV": [-1.5, -1.5, -1.5, 0.0, 0.0, 0.0]}, "states": [{"charge": 1, "net_spin_μB": 0, "structure_in_HSE06": {"point_group_within_0.04_Å": "-42m", "in_words": "One Au has 4 Ge at 2.50 Å, and lies on a site of Si, which in the perfect crystal has 4 neighbours at a mean 2.40 Å.", "nearest_atoms_Å": ["Au 0.00 0.00 0.00", "Ge 1.37 -1.37 -1.58", "Ge -1.37 1.37 -1.58", "Ge -1.37 -1.37 1.58", "Ge 1.37 1.37 1.58"]}, "Bader_charges_and_volumes_in_HSE06": "Au -0.63 e and 28.1 Å³; the perfect host's Ge -0.29 e and 23.2 Å³; the perfect host's Si +0.29 e and 19.6 Å³", "elastic_dipole_eV": {"HSE06": [-1.7, -1.7, 11.9, 0.0, 0.0, 0.0], "DD-r²SCAN": [-1.7, -1.7, 11.7, 0.0, 0.0, 0.0], "r²SCAN": [-1.4, -1.4, 11.3, 0.0, 0.0, 0.0]}, "relaxation_volume_Å3": {"HSE06": 5.3, "DD-r²SCAN": 5.2, "r²SCAN": 5.4}, "relaxation_volume_with_the_Fermi_level_at_the_conduction_band_Å3": {"HSE06": 2.5, "DD-r²SCAN": 2.5, "r²SCAN": 2.6}, "slopes_of_the_formation_energy": {"meV_per_%_of_biaxial_strain": {"(0 0 1)": {"HSE06": 119, "DD-r²SCAN": 116, "r²SCAN": 108}, "(0 1 0), (1 0 0)": {"HSE06": -114, "DD-r²SCAN": -112, "r²SCAN": -109}}, "meV_per_%_of_strain_under_uniaxial_stress": {"[1 1 0], [1 -1 0]": {"HSE06": 57, "DD-r²SCAN": 56, "r²SCAN": 52}, "[1 0 -1], [0 1 1], [0 1 -1], [1 0 1]": {"HSE06": -55, "DD-r²SCAN": -54, "r²SCAN": -53}}}}, {"charge": 0, "net_spin_μB": 1, "structure_in_HSE06": {"point_group_within_0.04_Å": "mm2", "in_words": "One Au has 4 Ge at 2.45 to 2.52 Å, and lies on a site of Si, which in the perfect crystal has 4 neighbours at a mean 2.40 Å. The largest moments, in μB, are 0.17 on Au, 0.15 on Ge and 0.15 on Ge.", "nearest_atoms_Å": ["Au 0.00 0.00 0.00", "Ge -1.19 1.51 -1.52", "Ge -1.19 -1.51 1.52", "Ge 1.46 -1.45 -1.45", "Ge 1.46 1.45 1.45"]}, "Bader_charges_and_volumes_in_HSE06": "Au -0.65 e and 27.8 Å³", "elastic_dipole_eV": {"HSE06": [-3.8, 6.1, 6.1, -4.2, 0.0, 0.0], "DD-r²SCAN": [-3.9, 6.1, 6.1, -4.3, 0.0, 0.0], "r²SCAN": [-3.7, 6.0, 6.0, -4.2, 0.0, 0.0]}, "relaxation_volume_Å3": {"HSE06": 5.2, "DD-r²SCAN": 5.1, "r²SCAN": 5.2}, "slopes_of_the_formation_energy": {"meV_per_%_of_biaxial_strain": {"(0 0 1), (0 1 0)": {"HSE06": 21, "DD-r²SCAN": 21, "r²SCAN": 19}, "(1 0 0)": {"HSE06": -149, "DD-r²SCAN": -149, "r²SCAN": -145}}, "meV_per_%_of_strain_under_uniaxial_stress": {"[1 1 0], [1 -1 0], [1 0 -1], [1 0 1]": {"HSE06": 10, "DD-r²SCAN": 10, "r²SCAN": 9}, "[0 1 1]": {"HSE06": -28, "DD-r²SCAN": -27, "r²SCAN": -27}, "[0 1 -1]": {"HSE06": -115, "DD-r²SCAN": -116, "r²SCAN": -113}}}}, {"charge": -1, "net_spin_μB": 0, "structure_in_HSE06": {"point_group_within_0.04_Å": "-42m", "in_words": "One Au has 4 Ge at 2.46 Å, and lies on a site of Si, which in the perfect crystal has 4 neighbours at a mean 2.40 Å.", "nearest_atoms_Å": ["Au 0.00 0.00 0.00", "Ge 1.49 -1.27 -1.49", "Ge -1.49 1.27 -1.49", "Ge -1.49 -1.27 1.49", "Ge 1.49 1.27 1.49"]}, "Bader_charges_and_volumes_in_HSE06": "Au -0.69 e and 27.6 Å³", "elastic_dipole_eV": {"HSE06": [7.1, -6.1, 7.1, 0.0, 0.0, 0.0], "DD-r²SCAN": [7.2, -6.2, 7.2, 0.0, 0.0, 0.0], "r²SCAN": [7.0, -5.9, 7.0, 0.0, 0.0, 0.0]}, "relaxation_volume_Å3": {"HSE06": 5.1, "DD-r²SCAN": 5.0, "r²SCAN": 5.1}, "relaxation_volume_with_the_Fermi_level_at_the_conduction_band_Å3": {"HSE06": 7.9, "DD-r²SCAN": 7.7, "r²SCAN": 8.0}, "slopes_of_the_formation_energy": {"meV_per_%_of_biaxial_strain": {"(0 0 1), (1 0 0)": {"HSE06": 41, "DD-r²SCAN": 40, "r²SCAN": 38}, "(0 1 0)": {"HSE06": -186, "DD-r²SCAN": -187, "r²SCAN": -182}}, "meV_per_%_of_strain_under_uniaxial_stress": {"[1 1 0], [1 -1 0], [0 1 1], [0 1 -1]": {"HSE06": 20, "DD-r²SCAN": 19, "r²SCAN": 18}, "[1 0 -1], [1 0 1]": {"HSE06": -89, "DD-r²SCAN": -90, "r²SCAN": -88}}}}], "levels": [{"transition": "(+1/0)", "above_the_valence_band_eV": {"HSE06": 0.24, "DD-r²SCAN": 0.22, "r²SCAN": 0.12}, "growth_of_its_distance_from_the_valence_band_meV_per_GPa": {"HSE06": 0, "DD-r²SCAN": 0, "r²SCAN": -1}, "growth_of_its_distance_from_the_conduction_band_meV_per_GPa": {"HSE06": -17, "DD-r²SCAN": -16, "r²SCAN": -17}}, {"transition": "(0/-1)", "above_the_valence_band_eV": {"HSE06": 0.48, "DD-r²SCAN": 0.48, "r²SCAN": 0.35}, "growth_of_its_distance_from_the_valence_band_meV_per_GPa": {"HSE06": -1, "DD-r²SCAN": 0, "r²SCAN": 0}, "growth_of_its_distance_from_the_conduction_band_meV_per_GPa": {"HSE06": -17, "DD-r²SCAN": -16, "r²SCAN": -17}}], "series_in_HSE06": {"hydrostatic_pressure": {"volume_change_%": [-1.5, 0.0, 1.5], "pressure_GPa": [1.32, 0.0, -1.23], "band_gap_eV": [1.074, 1.096, 1.118], "charge_+1": {"change_in_formation_energy_meV": [42, 0, -42], "the_same_at_the_conduction_band_meV": [20, 0, -20], "mean_distance_from_Au_to_its_4_nearest_Ge_Å": [2.489, 2.502, 2.515]}, "charge_0": {"change_in_formation_energy_meV": [41, 0, -42], "mean_distance_from_Au_to_its_4_nearest_Ge_Å": [2.474, 2.485, 2.496]}, "charge_-1": {"change_in_formation_energy_meV": [40, 0, -41], "mean_distance_from_Au_to_its_4_nearest_Ge_Å": [2.448, 2.457, 2.467]}, "(+1/0)_above_the_valence_band_eV": [0.241, 0.242, 0.242], "(0/-1)_above_the_valence_band_eV": [0.476, 0.478, 0.478]}, "biaxial_strain_on_(0 0 1)_unless_another_is_named": {"strain_%": [-2.0, -1.0, 0.0, 1.0, 2.0], "stress_GPa": [-3.53, -1.71, 0.0, 1.6, 3.09], "volume_change_per_unit_strain": 1.29, "band_gap_eV": [0.855, 0.977, 1.096, 0.923, 0.755], "rise_of_the_valence_top_beyond_its_mean_slope_meV": [99, 47, 0, 88, 174], "what_spin–orbit_coupling_would_add_to_that_rise_meV": [1, 0, 0, -29, -40], "charge_+1": {"plane": ["(0 0 1)", "(0 0 1)", null, "(0 1 0)", "(0 1 0)"], "change_in_formation_energy_meV": [-192, -85, 0, -30, -69], "the_same_at_the_conduction_band_meV": [-433, -204, 0, -203, -410], "mean_distance_from_Au_to_its_4_nearest_Ge_Å": [2.481, 2.491, 2.502, 2.511, 2.521]}, "charge_0": {"plane": ["(0 0 1)", "(0 0 1)", null, "(1 0 0)", "(1 0 0)"], "change_in_formation_energy_meV": [-194, -85, 0, -149, -299], "mean_distance_from_Au_to_its_4_nearest_Ge_Å": [2.463, 2.473, 2.485, 2.494, 2.503]}, "charge_-1": {"plane": ["(0 0 1)", "(0 0 1)", null, "(0 1 0)", "(0 1 0)"], "change_in_formation_energy_meV": [-208, -95, 0, -272, -539], "mean_distance_from_Au_to_its_4_nearest_Ge_Å": [2.441, 2.449, 2.457, 2.465, 2.473]}, "(+1/0)_above_the_valence_band_eV": [0.24, 0.242, 0.242, 0.122, 0.011], "(0/-1)_above_the_valence_band_eV": [0.463, 0.467, 0.478, 0.354, 0.238]}, "uniaxial_stress_along_[1 1 0]_unless_another_is_named": {"strain_%": [-1.0, 0.0, 1.0], "stress_GPa": [-1.62, 0.0, 1.55], "volume_change_per_unit_strain": 0.62, "band_gap_eV": [0.991, 1.096, 1.006], "rise_of_the_valence_top_beyond_its_mean_slope_meV": [71, 0, 42], "what_spin–orbit_coupling_would_add_to_that_rise_meV": [-24, 0, -8], "charge_+1": {"direction": ["[1 1 0]", null, "[1 0 -1]"], "change_in_formation_energy_meV": [8, 0, -33], "the_same_at_the_conduction_band_meV": [-97, 0, -123], "mean_distance_from_Au_to_its_4_nearest_Ge_Å": [2.497, 2.502, 2.507]}, "charge_0": {"direction": ["[1 1 0]", null, "[0 1 -1]"], "change_in_formation_energy_meV": [-81, 0, -114], "mean_distance_from_Au_to_its_4_nearest_Ge_Å": [2.479, 2.485, 2.49]}, "charge_-1": {"direction": ["[1 1 0]", null, "[1 0 -1]"], "change_in_formation_energy_meV": [-108, 0, -130], "mean_distance_from_Au_to_its_4_nearest_Ge_Å": [2.453, 2.457, 2.461]}, "(+1/0)_above_the_valence_band_eV": [0.153, 0.242, 0.161], "(0/-1)_above_the_valence_band_eV": [0.45, 0.478, 0.461]}}, "run_times": ["r²SCAN relaxation and search for lower states of the perfect supercell, in the DFT code (256 atoms): 131 s on 32 vCPUs (AMD EPYC).", "r²SCAN relaxation, in the DFT code, 7 runs (256 atoms): 173 to 1,834 s each on 16 vCPUs (AMD EPYC, Intel Xeon).", "HSE06 relaxation and search for lower states of the perfect supercell, in the DFT code (256 atoms): 55 s on one H200.", "HSE06 relaxation, in the DFT code, 4 runs (256 atoms): 19 to 43 s each on one H100.", "HSE06 relaxation and search for lower states, in the DFT code, 4 runs (256 atoms): 74 to 283 s each on one H100.", "HSE06 relaxations and searches for lower states under strain of the perfect supercell, in the DFT code, 5 runs (256 atoms): 92 to 180 s each on one H200.", "HSE06 relaxations and searches for lower states under strain of the perfect supercell, in the DFT code, 2 runs (256 atoms): 103 to 205 s each on one H100.", "HSE06 relaxations and searches for lower states under strain, in the DFT code, 3 runs (256 atoms): 532 to 633 s each on one H100.", "DD-r²SCAN relaxation and search for lower states of the perfect supercell, in the DFT code (256 atoms): 74 s on one H200.", "DD-r²SCAN relaxation and search for lower states, in the DFT code, 3 runs (256 atoms): 94 to 120 s each on one H100.", "r²SCAN relaxation and search for lower states, in the DFT code, 3 runs (256 atoms): 366 to 953 s each on 32 vCPUs (AMD EPYC, Intel Xeon)."]}